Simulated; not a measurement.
{"film": "amorphous In₂O₃", "defect": "an added O₂ molecule", "series": "O₂ molecules in amorphous In₂O₃, from site to site", "method": "Plane-wave PAW DFT in our DFT code, at the one k-point (¼, ¼, ¼) and at the film's own fixed lattice. r²SCAN found the structures, with the middle of a smooth cutoff at 330 eV in the searches and then at 540 eV. HSE06, DD-PBE0 and HISS are single points at those structures, at 510 eV. DD-PBE0 has 1/ε∞ = 0.243 of exact exchange, by the film's calculated ε∞, and HISS is a double range-separated hybrid. An even number of electrons was relaxed without spin, and then tested for a lower magnetic state in r²SCAN, but not in the hybrids. \"HSE06, relaxed\" is no single point, but has each structure converged again in HSE06. At each charge DFT relaxed starting structures about the site. Where a first round of those gave a form of the wanted sort, with an even number of electrons, a learned potential proposed more. The lowest form of that sort was taken, which needn't be the lowest in the cell. Where hops were searched, it then settled, step by step, into any lower minimum that it reaches with its charge kept, either over less than 0.2 eV or, if that minimum is no hop away, by a way no higher than its lowest hop. The film wasn't annealed about it. The two added O stay bonded: as a molecule at 0, a superoxide at −1 and a peroxide at −2. Unlike other even forms, the molecule was relaxed with spin, as a triplet, and has to keep at least 1.4 of its spin of 2 on its own atoms. Two separate added O may lie lower, and so may the charge −4, as two oxide ions. The first starts lay within about 3.5 Å of the chosen O, and were followed wherever they relaxed to. No dispersion correction was added, which would lower a molecule's energy in the film. Its turning and rattling are treated as harmonic vibrations, which is crude in a wide void. A hop moves the defect by over 1.5 Å, or changes which anions are bonded to each other. It keeps its charge all the way, and in r²SCAN has a barrier back of at least 0.15 eV. Ways on which the charge leaves for a band weren't aimed at, and don't count. A hop may only cross the void that it's in, and leaving that can take several times as much, so the lowest doesn't show how mobile it is. It starts beside its cell's widest void, so the barriers to leaving that are probably higher than those between narrower places. Only the triplet's moves to other voids were aimed at, and at most sites only to those in which the molecule has at least 1.6 of its spin. That shuts out narrow voids, and any where it shares its spin with the film's O. A way counts if it keeps 1.4 at every minimum, though it may have less at a saddle. Splitting, or bonding to the film's O as a singlet, may be easier. A hop's barrier is r²SCAN's highest saddle over the start, with no zero-point energy or correction for images. Where it has several, those within 0.1 eV of that one were tested too, and some lower ones, as where its prefactor is large. Its rate adds the waiting time over any of them that lengthens the wait by a quarter or more in some method. An untested one may still be the slowest. A rate is along that one way, and counts no time in any minimum but the start. A hop's end may fall further. A single hop may be undone, so these aren't the activation energies of diffusion. Climbing-image nudged elastic bands (NEBs) ran towards the likeliest neighbouring minima. A saddle was sought at each hump, and any that converged was relaxed down both sides, until saddles, or NEBs with no hump, joined the two ends, or a few rounds had run. The lowest hops found are given, with each sort of end in turn. Rates are from harmonic transition-state theory with quantum modes and no thermal expansion, times Skodje and Truhlar's tunnelling factor for a parabolic barrier. A prefactor is one saddle's rate divided by exp(−barrier/kT), so it includes the zero-point energy, which the barrier leaves out. Every method's rate has r²SCAN's prefactor, in which any other mode within 15 cm⁻¹ of zero counts as 15. The modes are the whole cell's, at the lower cutoff. Structures and charges are r²SCAN's. A way that was still unjoined after a few rounds of NEBs was dropped, unless those put it under every joined hop, in which case more were run. In, Ga and Zn count as bonded to O, F or N within 2.65, 2.35 and 2.5 Å, and to Cl within 0.35 more. Two anions are bonded within 2.1 Å, or 2.3 with Cl. A metal's count of O leaves out an added O₂. Its bond to O is broken or made if it passes that length by 0.15 Å on both sides.", "film's_making": "The film is modelled by 7 cubic, periodic and stoichiometric cells of 180 atoms, with no surface and no hydrogen of their own. A learned potential cooled each from a melt, at 30 K/ps from 1,900 to 700 K, at no pressure. Most compositions were cooled more slowly, but those like this one then tend to crystallise. 5 more of this film's cells were dropped for beginning to crystallise. r²SCAN relaxed the cells to zero pressure, though a cube keeps a shear stress of about 1 GPa, and aged them: it put a vacancy (neutral, and +2) or a proton at each O, or a hydride beside each metal atom, relaxed, undid that and relaxed again, and kept any form that was over 0.04 eV lower with no O–O or metal–metal bond. A wider search can still find lower ones. A sputtered or ALD film isn't made so, and its structure may differ.", "known_errors": "At 14 sites of seven such defects in two compositions, r²SCAN's search was repeated with about twice the starts and paths. Two, of F and Cl in an O's place, found lower starts and hadn't ended. Of the others' 14 lowest barriers, eight stayed within 0.05 eV, and six fell, by 3 to 23%, so a lower hop is often missed. Converged again in cells four times as large, in r²SCAN at the lower cutoff, 13 barriers moved by 0.06 eV (root mean square; 4% of their mean), and one of them by about 20%. Another, which moves 26 atoms, didn't converge there. At the same structures, 94 r²SCAN barriers, none of them O₂'s, differed in VASP by 0.05 eV (root mean square; 4% of their mean), and the oxide ion's by 9%. Against the RPA at the same structures, 131 barriers of F, Cl, N₂ and the oxide ion differed by 8% in r²SCAN, 4% in HSE06, 5% in DD-PBE0 and 14% in HISS (root mean squares, over their mean of 1.3 eV). These defects' prefactors weren't tested, and nor was the harmonic approximation.", "lab_check": "We know of no measured barrier or rate that is surely this defect's, so these values are unchecked.", "cell": {"atoms": "In72 O108", "side_Å": 13.55, "film's_density_g/cm³": 6.77}, "site": "cell 2, site 115, an O that was chosen beside its cell's widest void", "charges": [{"charge": "0", "start": {"it_is": "a triplet O₂ molecule", "bonds": ["O–O at 1.209 Å"], "its_anions": [{"atom": "O", "its_metals_(and_how_many_O_each_has)": "none", "Bader_charge_e": -0.05, "spin": 0.91}, {"atom": "O", "its_metals_(and_how_many_O_each_has)": "In at 2.62 Å (5 O)", "Bader_charge_e": -0.13, "spin": 0.84}]}, "other_charges'_lowest_forms,_with_electrons_at_the_conduction_edge": {"−1": {"away_Å": 0.9, "over_this_start,_with_that_move_but_no_barrier_eV": {"r²SCAN": 0.1, "HSE06": 0.0, "DD-PBE0": -0.28, "HISS": -0.42, "HSE06, relaxed": -0.08}}, "−2": {"away_Å": 5.8, "over_this_start,_with_that_move_but_no_barrier_eV": {"r²SCAN": -0.16, "HSE06": -0.52, "DD-PBE0": -1.08, "HISS": -1.51, "HSE06, relaxed": -0.62}}}, "search": "12 relaxations at neighbouring places, 6 NEBs and 4 saddles, some of which may be the same", "hops": [{"hop": "O₂ moves to another place", "its_move_Å": 5.76, "saddles_on_the_way": 2, "film's_change": {"furthest_move": "O by 6.02 Å", "move_over_0.5_Å": "8 O and 2 In", "bonds_broken": "6 In–O", "bonds_made": "2 In–O"}, "saddle": {"its_unstable_mode_moves_most": "O", "bonds": ["O–O at 1.274 Å"], "its_anions": [{"atom": "O", "its_metals_(and_how_many_O_each_has)": "In at 2.25 Å (6 O), In at 2.57 Å (4 O)", "Bader_charge_e": -0.23, "spin": 0.66}, {"atom": "O", "its_metals_(and_how_many_O_each_has)": "In at 2.29 Å (4 O), In at 2.57 Å (6 O)", "Bader_charge_e": -0.16, "spin": 0.8}], "moving_O's_metals": "In at 2.25 Å (6 O), In at 2.57 Å (4 O)", "atoms_within_3.5_Å_of_the_moving_O_xyz": "O 0.00 0.00 0.00; O -0.15 -1.23 -0.27; In 1.47 0.17 -1.69; O 1.81 1.75 -0.15; O -0.24 -1.59 1.95; In -2.03 -1.18 1.04; O -2.22 0.86 0.97; O -0.44 -0.26 -2.53; In 1.58 -0.36 2.18; O 2.57 -0.93 0.34; O 0.36 0.94 3.26; O 1.87 -1.94 -2.16"}, "end": {"it_is": "a triplet O₂ molecule", "bonds": ["O–O at 1.227 Å"], "its_anions": [{"atom": "O", "its_metals_(and_how_many_O_each_has)": "none", "Bader_charge_e": -0.04, "spin": 0.91}, {"atom": "O", "its_metals_(and_how_many_O_each_has)": "In at 2.50 Å (5 O)", "Bader_charge_e": -0.23, "spin": 0.73}]}, "end_over_the_start_eV": {"r²SCAN": 0.41, "HSE06": 0.39, "DD-PBE0": 0.39, "HISS": 0.37, "HSE06, relaxed": 0.36}, "barrier_eV": {"r²SCAN": 2.79, "HSE06": 3.02, "DD-PBE0": 3.02, "HISS": 3.28, "HSE06, relaxed": 2.94}, "barrier's_range_across_methods": {"eV": 0.5, "percent_of_their_mean": 16}, "notes": ["It has no rates, as the start or the saddle has another imaginary mode, or the saddle none."]}], "notes": ["In r²SCAN, HSE06, DD-PBE0, HISS and relaxed HSE06, another charge's lowest form lies under the top of every hop that was found, so it may sooner change its charge in a film that has free electrons. Doing so in place may take more."]}], "note_on_the_runs": "A run of rough relaxations has up to four, with the time of all and the steps of the longest.", "run_times": ["rough r²SCAN relaxations of a search, in our DFT code, 3 runs (182 atoms): 1,314 to 5,954 s each on 8 vCPUs (AMD EPYC, Intel Xeon).", "rough r²SCAN bands, with their saddles and descents, in our DFT code, 6 runs (182 atoms): 317 to 8,881 s each on 8 vCPUs (AMD EPYC, AMD EPYC 9755, Intel Xeon).", "r²SCAN saddle search and single point, in our DFT code (182 atoms): 942 s on 16 vCPUs (Intel Xeon).", "single points in HSE06, DD-PBE0, HISS, with the search for lower states, in our DFT code, 2 runs (182 atoms): 255 to 277 s each on one H100.", "HSE06 saddle search and single point, in our DFT code (182 atoms): 138 s on one H100.", "r²SCAN relaxation and single point, in our DFT code (182 atoms): 562 s on 16 vCPUs (AMD EPYC).", "HSE06 relaxation and single point, in our DFT code (182 atoms): 91 s on one H100.", "the whole cell's rough r²SCAN force constants, by finite differences, in our DFT code, 2 runs (182 atoms): 350 to 387 s each on one H100."]}